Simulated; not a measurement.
{"property": "nucleation of a metal on a surface: a small cluster, flat against heaped", "metal": "Pd", "atoms": 3, "substrate": "monolayer 1T-PtSe₂", "series": ["Pd clusters on monolayer 1T-PtSe₂, by the number of atoms", "Clusters of 3 atoms on monolayer 1T-PtSe₂, by the metal", "Clusters of 3 Pd atoms, by the substrate"], "slab": "It's one free-standing layer. Its cell has 48 atoms.", "method": "Plane-wave PAW DFT in our DFT code, with a dipole correction, a 2×2 k-mesh and 0.03 eV of Gaussian smearing, from which the energies are extrapolated to none. r²SCAN+rVV10 (cutoff 570 eV) chose the structures. PBEsol (420 eV) and rev-vdW-DF2 (420 eV) relaxed those again wherever they give a value, with no wider search. Each of these has its own lattice constant. In our DFT code each final energy had a search for lower electronic states with collinear spins, which doesn't try every magnetic order. There is no spin–orbit, zero-point or thermal term, and no vibrations were calculated. The free atom is in each method's lowest state, which needn't be the real atom's.", "search": "The learned potentials PET-MAD-S v1.6.0 and PET-OMat-S v1.0.0 (with D3) and a third one relaxed 370 random, grown and altered starts, and any that split or came within 4.3 Å of its periodic image was dropped. r²SCAN+rVV10 at 450 eV on a 1×1 k-mesh shifted off Γ began to relax 18 of their low structures, and went on with 12, of which 6 had the full settings. A potential also chose some of the relaxations' steps, but every structure here ends on DFT's own forces (at most 0.06 eV/Å, or 0.08 in the other relaxed methods).", "definitions": "A cluster is heaped if an atom sits on top of others, or stands over 1.2 Å above one and clearly further from the slab, so an upright one counts. Any other is called flat, and can be tilted, puckered or even three-dimensional. Either may be a saddle. One under which a bond of the slab has parted counts apart, as reacted. Reactions, alloying and defects weren't searched for. But for their difference, the energies are of the lower of flat and heaped, and a positive binding is a gain.", "known_errors": "This method missed our own marks against measurements. In r²SCAN+rVV10, dimers' binding on metals had a median error of 47% (0.09 eV; always guessing the measured median gives 34%), too strong in 6 of 14, with the right sign in 10 of 11 changes over 0.1 eV. Lone atoms' binding, nearly all on metals, had a median error of 26% (0.53 eV; always guessing the measured median gives 15%), too strong in 21 of 26, with the right sign in 48 of 62 changes over 0.1 eV. Whether the flat cluster of six is the lower gave the observed wetting in 50 of 59 pairs, and wrongly said 'wets' in 9 and 'does not wet' in 0, while guessing that metals alone are wetted gets 50. No nitride, silica or passivated face was among these. A search of twice the effort from another seed, on 25 random pairs of this sort, ended over 0.1 eV lower for 8 of 129 structures and as much higher for 1 (by at most 1.2 eV, or 11% of that one's binding against free atoms). It found 6 forms that the first hadn't, and missed 3. With a denser mesh (and a metal one layer thicker) or a wider sheet, the binding per atom of 12 clusters of four against free atoms moved by at most 0.09 eV (2%). Heaped less flat moved by at most 0.11 eV (10% of its mean size), but for one case whose new search missed the lowest heap, by 2.0 eV.", "doubts": ["Bulk Pd is magnetic in r²SCAN+rVV10, which the real metal isn't.", "Some of these results are doubtful; see the notes after them."], "energies_eV": {"binding per atom, against lone adatoms": {"r²SCAN+rVV10": 0.25, "PBEsol": 0.24, "rev-vdW-DF2": 0.21}, "binding of the last atom, against a lone adatom": {"r²SCAN+rVV10": 0.52, "PBEsol": 0.53, "rev-vdW-DF2": 0.46}, "energy per atom over the bulk metal": {"r²SCAN+rVV10": 1.48, "PBEsol": 1.36, "rev-vdW-DF2": 1.35}, "binding per atom, against free atoms": {"r²SCAN+rVV10": 2.96, "PBEsol": 3.08, "rev-vdW-DF2": 2.67}}, "agreement_on_the_sign": {"binding per atom, against lone adatoms": "all 3 methods agree"}, "changes_of_form": ["Of the heaped structures that r²SCAN+rVV10 followed, 6 became flat. So the one that is given may be barely stable, or a saddle."], "reacted_over_the_lowest_intact_in_r²SCAN+rVV10_eV": -1.14, "structures_in_r²SCAN+rVV10": {"surface_cell_ang": [[14.74, 0.0], [7.37, 12.76]], "flat": {"shape": "planar", "raised_atoms": 0, "distances_between_neighbours_ang": [2.85, 2.85, 2.86], "each_atom's_nearest_in_the_slab_ang": ["Se 2.46, Se 2.46", "Se 2.45, Se 2.46", "Se 2.45, Se 2.46"], "heights_over_the_clean_slab's_highest_atom_but_H_ang": [1.45, 1.46, 1.45], "largest_move_of_a_slab_atom_but_H_ang": 0.13, "bader_charge_e": 0.22, "atoms'_Hirshfeld_moments_muB": [0.0, 0.0, 0.0], "moment_of_the_cell_muB": 0.0, "highest_filled_and_lowest_empty_level_on_the_mesh_from_the_vacuum_eV": [-5.24, -4.59], "binding_within_the_cluster_lifted_off_and_frozen_eV": 3.3, "binding_of_that_frozen_cluster_to_the_slab_eV": 5.58, "distance_to_its_periodic_image_ang": 11.9, "atoms_from_its_middle_ang": ["Pd -1.43 0.82 0.00", "Pd 1.43 0.82 0.00", "Pd 0.00 -1.65 0.00"], "nearest_slab_atoms_ang": ["Se -1.84 -1.07 -1.52", "Se 0.01 2.13 -1.51", "Se 1.86 -1.07 -1.51", "Se -3.60 2.08 -1.43", "Se 0.01 -4.18 -1.43", "Se 3.63 2.09 -1.43", "Pt -1.83 1.06 -2.91", "Pt 0.01 -2.13 -2.91", "Pt 1.86 1.06 -2.91"]}, "heaped": {"shape": "planar", "raised_atoms": 1, "distances_between_neighbours_ang": [2.55, 2.55, 2.55], "each_atom's_nearest_in_the_slab_ang": ["Se 2.33", "Se 2.33", "Se 4.82"], "heights_over_the_clean_slab's_highest_atom_but_H_ang": [2.22, 2.22, 4.38], "largest_move_of_a_slab_atom_but_H_ang": 0.05, "bader_charge_e": 0.0, "atoms'_Hirshfeld_moments_muB": [0.4, 0.4, 0.9], "moment_of_the_cell_muB": 2.0, "highest_filled_and_lowest_empty_level_on_the_mesh_from_the_vacuum_eV": [-5.03, -4.63], "binding_within_the_cluster_lifted_off_and_frozen_eV": 4.17, "binding_of_that_frozen_cluster_to_the_slab_eV": 2.75, "distance_to_its_periodic_image_ang": 12.2, "atoms_from_its_middle_ang": ["Pd -0.51 1.17 -0.72", "Pd 0.76 -1.03 -0.72", "Pd -0.24 -0.14 1.44"], "nearest_slab_atoms_ang": ["Se -0.69 1.71 -2.99", "Se 1.14 -1.46 -2.98"]}, "reacted": {"shape": "planar", "distances_between_neighbours_ang": [2.67, 2.7, 2.73], "each_atom's_nearest_in_the_slab_ang": ["Se 2.39, Se 2.46", "Se 2.48, Pt 2.56, Pt 2.56, Pt 2.60", "Se 2.41, Se 2.47"], "heights_over_the_clean_slab's_highest_atom_but_H_ang": [1.8, 0.01, 1.57], "slab_bonds_parted": {"Pt–Se": 3}, "largest_move_of_a_slab_atom_but_H_ang": 2.49, "bader_charge_e": 0.36, "atoms'_Hirshfeld_moments_muB": [0.4, 0.2, 0.4], "moment_of_the_cell_muB": 2.0, "highest_filled_and_lowest_empty_level_on_the_mesh_from_the_vacuum_eV": [-5.38, -5.07], "distance_to_its_periodic_image_ang": 12.1, "atoms_from_its_middle_ang": ["Pd -0.01 -1.42 0.68", "Pd -1.01 0.33 -1.12", "Pd 1.02 1.09 0.44"], "nearest_slab_atoms_ang": ["Se -1.15 0.57 1.34", "Se 0.87 -2.82 -1.14", "Se 2.72 0.38 -1.20", "Pt -2.80 -0.73 -2.60", "Pt -0.95 2.45 -2.56", "Pt 0.91 -0.73 -2.53", "Se 0.90 3.39 -1.14"]}}, "lone_adatom": {"binding_against_the_free_atom_eV": {"r²SCAN+rVV10": 2.71, "PBEsol": 2.84, "rev-vdW-DF2": 2.46}, "in_r²SCAN+rVV10": {"each_atom's_nearest_in_the_slab_ang": ["Se 2.51, Se 2.52, Se 2.52, Pt 2.84"], "heights_over_the_clean_slab's_highest_atom_but_H_ang": [1.39], "largest_move_of_a_slab_atom_but_H_ang": 0.12, "bader_charge_e": 0.13, "atoms'_Hirshfeld_moments_muB": [0.0], "moment_of_the_cell_muB": 0.0, "highest_filled_and_lowest_empty_level_on_the_mesh_from_the_vacuum_eV": [-5.38, -4.49]}}, "free_atom's_unpaired_electrons": {"r²SCAN+rVV10": 0.0, "PBEsol": 0.0, "rev-vdW-DF2": 0.0, "HSE06+D3(BJ)": 0.0, "r²SCAN+rVV10 in VASP": 0.0}, "bulk_metal_cohesive_energy_eV": {"r²SCAN+rVV10": 4.44, "PBEsol": 4.44, "rev-vdW-DF2": 4.02}, "clean_slab_in_r²SCAN+rVV10": {"band_edges_from_the_vacuum_on_a_3x3_mesh_through_Gamma_eV": [-5.95, -4.36]}, "other_runs": "Those of the lone adatom, the clean slab and the other references are in this pair's record of two atoms, and each smaller cluster's in its own.", "notes_on_the_results": {"doubts": ["With 3 Pd, a heaped structure that was about 1.0 eV lower on the rough settings didn't keep that form as it was relaxed further. So the heaped one that is left lies high, and the energies that would rest on it are left out.", "With 2 and 3 Pd a reacted structure lies lower in r²SCAN+rVV10, so the intact ones that the energies use are only metastable."]}, "run_times": ["relaxations with a learned potential, and not DFT, 4 runs (51 atoms): 1 to 15 s each on one shared H100.", "search for a cluster's structures on the learned potential PET-MAD-S v1.6.0 (51 atoms): 231 s on 8 vCPUs (AMD EPYC).", "search for a cluster's structures on the learned potential PET-OMat-S v1.0.0 (51 atoms): 229 s on 8 vCPUs (AMD EPYC).", "r²SCAN+rVV10 points of a first look at a cluster, in our DFT code, 6 runs (51 atoms): 11 to 18 s each on one H100.", "r²SCAN+rVV10 points of a first look at a cluster (first steps chosen on PET-MAD-S v1.6.0, corrected to them), in our DFT code, 2 runs (51 atoms): 18 to 19 s each on one H100.", "r²SCAN+rVV10 points of a first look at a cluster (first steps chosen on PET-OMat-S v1.0.0, corrected to them), in our DFT code, 10 runs (51 atoms): 18 to 28 s each on one H100.", "r²SCAN+rVV10 points that relax a cluster (first steps chosen on PET-OMat-S v1.0.0, corrected to them), in our DFT code, 7 runs (51 atoms): 15 to 65 s each on one H100.", "r²SCAN+rVV10 points that relax a cluster (first steps chosen on PET-MAD-S v1.6.0, corrected to them), in our DFT code, 2 runs (51 atoms): 14 to 17 s each on one H100.", "r²SCAN+rVV10 points that relax a cluster, in our DFT code, 3 runs (51 atoms): 9 to 11 s each on one H100.", "r²SCAN+rVV10 points that relax a cluster, with the search for lower states, in our DFT code, 5 runs (51 atoms): 34 to 100 s each on one H100.", "r²SCAN+rVV10 points that relax a cluster, with the search for lower states (first steps chosen on PET-MAD-S v1.6.0, corrected to them), in our DFT code (51 atoms): 37 s on one H100.", "r²SCAN+rVV10 points that relax a cluster, with the search for lower states (first steps chosen on PET-OMat-S v1.0.0, corrected to them), in our DFT code, 2 runs (51 atoms): 51 to 62 s each on one H100.", "PBEsol points that relax a cluster, with the search for lower states (first steps chosen on PET-OMat-S v1.0.0, corrected to them), in our DFT code (51 atoms): 28 s on one H100.", "rev-vdW-DF2 points that relax a cluster, with the search for lower states (first steps chosen on PET-OMat-S v1.0.0, corrected to them), in our DFT code (51 atoms): 30 s on one H100.", "r²SCAN+rVV10 single points of a cluster lifted off its slab, with the search for lower states, in our DFT code, 2 runs (3 atoms): 26 to 31 s each on one H100.", "PBEsol points that relax a cluster, with the search for lower states, in our DFT code (51 atoms): 21 s on one H100.", "rev-vdW-DF2 points that relax a cluster, with the search for lower states, in our DFT code (51 atoms): 28 s on one H100."]}